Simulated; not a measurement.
{"reaction": "SiBr4 + (CH3)3CNH2 → SiBr3NHC(CH3)3 + HBr", "what": "Protolysis in the gas: the (CH3)3CNH of (CH3)3CNH2 takes the place of Br on Si, and that leaves with its H.", "about": "One reaction of two uncharged molecules in the gas. The first is a precursor for atomic layer or chemical vapour deposition, a fragment of one or the product of its earlier exchanges, and the other a co-reactant, etchant, by-product or radical that it may meet. Such reactions run where doses overlap, and are only analogues of those on a surface. The reaction was listed by rule, so the same pair may react faster in another way, and its molecules may never have been made. Each is taken as a monomer, though some, such as BH3 and many of Al's, dimerise. Formulas show which atoms are joined, and no multiple bonds.", "method": {"program": "PySCF 2.15.1, in Gaussian basis sets with density fitting. Elements beyond Kr have scalar-relativistic core potentials, and lighter ones no relativity.", "search": "The learned potential OrbMol-v2 searched each molecule's shapes, conformers and spins. It sought the path from random guesses with the bonds half made, and by drawing the free molecules together, and followed each saddle down on both sides. Isomers of one complex are taken to interconvert freely.", "structures": "The lowest few forms of each molecule and the lowest path's saddles were relaxed in ωB97X-D3(BJ), in def2-TZVP with def2-SVP on C and H. So were that path's intermediates, and the reactants' complex and the deepest one where the potential binds them by over 34 kJ/mol, in one whole spin. That functional also gave the harmonic vibrations (by finite differences), the dipoles, the Mayer bond orders and the Hirshfeld charges, whose free atoms are spherical, spin-restricted Hartree–Fock ones.", "energies": "Single points on those structures in def2-TZVPD, with no counterpoise correction. ωB97M-V is the main method, and each molecule has the spin that is lowest in it. Open shells are unrestricted, and so is a singlet saddle, pair's complex or molecule with a partly filled d shell, where ωB97X-D3(BJ) finds that lower. Those states were tested for stability only in that functional, from which the others start. The d⁰ molecules of Cr, Ru and Os were tested too, unless a doubt says otherwise, but are taken as open shells only where all four functionals prefer that by 8 kJ/mol or more, since exact exchange favours it. Other singlet molecules are restricted and untested. r²SCAN has no exact exchange, and usually puts barriers too low. Spin–orbit coupling is left out, but for the levels of free O, OH and halogen atoms, which are from separate first-order PBE0 runs in our DFT code.", "thermal_terms": "Ideal gases at 1 bar, of rigid rotors with unscaled harmonic vibrations, each in one conformer. The entropy of modes under about 100 cm⁻¹ is damped by Grimme's formula. All the methods share these terms.", "rates": "Transition-state theory from the free reactants over each saddle, with Eckart's tunnelling. That is in series with their meeting, as hard spheres 5 Å across, and with the products' parting, by detailed balance with such a meeting (or for a single product, with its falling apart at kT/h). They're forward rates, in the limit of high pressure, with any complex in a steady state. An error of 10 kJ/mol changes one eightfold at 300 °C. The shared entropies' error can be tenfold too, and isn't in the spread."}, "known_errors": ["Against measurements on small molecules, ωB97M-V missed three of our five marks. Its reaction enthalpies are off by 7 kJ/mol on average (8%) in 27 cases with no transition metal, which passed, and by 20 (24%) in 14 with one, which missed. Its 16 rates of abstraction are off threefold on average, which passed. Its 12 other rates are off twentyfold, and their changes between like cases by 106%, which missed. The worst are its only two of transition metals: Ti(NMe2)4 with NH3 is ten million times too slow, for no known reason, and Fe(CO)4 with H2, which changes spin, 20,000 times too fast. Its 20 activation energies are off by 7 kJ/mol (42%), which missed. In that order CCSD(T), which lacks that Ti case, is off by 6%, 16%, elevenfold, eightfold and 21%. Four more cases have no calculated rate. Nearly all the rates are of silanes and germanes, and none is of Mo, W, Ru, Rh or Ir, nor of an exchange between centres, a silylation, an addition to an oxo or a transfer of O.", "In 47 random cases with a rate, most of them small, a separate search from other random starts gave one over ten times higher in 1 (2%), by 300,000 times, and over ten times lower in 2.", "DFT refines only the potential's lowest saddle for a stage, unless that fails. "], "molecules": {"SiBr4": {"spin": "singlet", "reacting_bonds": ["Si–Br 2.18 Å, order 1.26"], "charges_e": ["Si +0.25"], "dipole_D": 0.01, "symmetry_number": 12}, "(CH3)3CNH2": {"spin": "singlet", "reacting_bonds": ["H–N 1.02 Å, order 0.99"], "dipole_D": 1.29, "symmetry_number": 1}, "SiBr3NHC(CH3)3": {"spin": "singlet", "reacting_bonds": ["Si–N 1.68 Å, order 1.34"], "charges_e": ["Si +0.32"], "dipole_D": 3.03, "symmetry_number": 1}, "HBr": {"spin": "singlet", "reacting_bonds": ["H–Br 1.42 Å, order 0.99"], "dipole_D": 0.95, "symmetry_number": 1}}, "reaction_enthalpy_at_298_K_kJ_mol": {"ωB97M-V": 0.8, "PW6B95-D3(BJ)": 4.2, "PBE0-D3(BJ)": 6.1, "r²SCAN-D4": 6.4, "range": "5.6 kJ/mol, of values near zero", "signs": "too near zero to tell"}, "of_which_zero_point_kJ_mol": -11.4, "reaction_entropy_at_298_K_J_mol_K": -13.1, "ωB97M-V_reaction_free_energy_at_1_bar_kJ_mol": {"100 °C": 6.1, "200 °C": 8.0, "300 °C": 9.8, "400 °C": 11.6}, "paths": [{"whole_spin": "singlet", "tries": 216, "path": "The lowest found. A lower one may exist.", "stages": [{"saddle_between": "the reactants' complex and the products' complex, by descents on the potential, whose saddle is like this one", "imaginary_mode_cm-1": "118i", "enthalpy_over_the_free_reactants_at_298_K_kJ_mol": {"ωB97M-V": 33.4, "PW6B95-D3(BJ)": 35.1, "PBE0-D3(BJ)": 28.8, "r²SCAN-D4": 34.8, "range": "6.3 kJ/mol, 19% of their mean size", "signs": "agree"}, "of_which_zero_point_kJ_mol": 6.0, "entropy_at_298_K_J_mol_K": -180.3, "parting": ["Si–Br 3.10 Å, order 0.30", "H–N 1.07 Å, order 0.76"], "forming": ["Si–N 1.84 Å, order 0.92", "H–Br 2.02 Å, order 0.32"], "charge_on_the_first_reactants_atoms_e": -0.33, "structure_Å": "Br 0.00 0.00 0.00; Si 0.85 -1.19 -1.61; Br 0.16 -0.15 -3.46; Br 2.40 -2.57 0.70; Br 0.08 -3.20 -1.86; C 3.72 -0.30 -3.84; H 2.78 -0.33 -4.42; H 3.91 0.73 -3.52; H 4.54 -0.60 -4.51; C 3.68 -1.26 -2.65; C 3.34 -2.68 -3.08; H 2.42 -2.71 -3.68; H 4.16 -3.07 -3.70; H 3.22 -3.34 -2.21; C 5.02 -1.23 -1.90; H 5.83 -1.54 -2.57; H 5.25 -0.21 -1.54; H 4.99 -1.90 -1.03; N 2.64 -0.77 -1.64; H 2.89 -1.19 -0.69; H 2.69 0.24 -1.58"}]}], "rates": {"°C": [100, 200, 300, 400], "log10_rate_constant_cm3_per_molecule_and_s": {"ωB97M-V": [-20.6, -19.6, -18.9, -18.4], "PW6B95-D3(BJ)": [-20.9, -19.8, -19.0, -18.5], "PBE0-D3(BJ)": [-20.0, -19.1, -18.4, -18.0], "r²SCAN-D4": [-20.8, -19.7, -19.0, -18.5], "range": [0.9, 0.7, 0.6, 0.5]}, "ωB97M-V_log10_chance_per_collision": [-11.1, -10.1, -9.4, -8.9], "ωB97M-V_limited_at_300_°C_by": "a saddle", "ωB97M-V_tunnelling_factor_at_the_highest_saddle": [1.0, 1.0, 1.0, 1.0]}, "run_times": ["search over shapes, conformers and spins, with the learned potential OrbMol-v2, 4 runs (2 to 19 atoms): 14 to 41 s each on 4 vCPUs (AMD EPYC).", "ωB97X-D3(BJ) relaxations and vibrations, and single points in four functionals, in PySCF (5 atoms): 312 s on 8 vCPUs (AMD EPYC).", "ωB97X-D3(BJ) relaxations and vibrations, and single points in four functionals, in PySCF, 2 runs (2 to 16 atoms): 10 to 340 s each on 4 vCPUs (AMD EPYC).", "ωB97X-D3(BJ) relaxations and vibrations, and single points in four functionals, in PySCF (19 atoms): 1,732 s on 16 vCPUs (AMD EPYC).", "search for a reaction's path, with the learned potential OrbMol-v2, 2 runs (21 atoms): 521 to 708 s each on 16 vCPUs (AMD EPYC, Intel Xeon).", "ωB97X-D3(BJ) saddle search and vibrations, and single points in four functionals, in PySCF (21 atoms): 2,603 s on 16 vCPUs (AMD EPYC)."]}